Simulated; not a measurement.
{"formula": "EuTh4As5", "space_group": "C2/m", "property": "magnetic ground state among collinear orders", "method": {"name": "r²SCAN+rVV10", "program": "dft", "known_error": "On compounds whose moments are Eu's in our tests, it told rightly whether a magnet has a net moment or is an antiferromagnet in 40 of 65, gave a net moment to 25 of the 51 antiferromagnets, and gave moments to all 6 that have no magnetic order. Its competing phases and elements may have used any of our builds. Put on one zero, their energies agreed within 0.13 meV per atom in nine of ten, but about one magnetic run in fifty ended in another state."}, "notes": ["The moments are spins alone, and a site's is that within a sphere whose radius is about 0.4 of its atom's shortest bond.", "The values with spin–orbit coupling rest on a further run, with no atom moved and the spins started along c. All the others leave it out.", "r²SCAN puts Eu's filled 4f levels too high, which narrows the gap of a compound of divalent Eu or closes it, and its volume can be 5% too small."], "caution": "Some of these results are doubtful; see the notes after them.", "values": {"magnetic_order": "antiferromagnetic", "kind_of_order_is_decided_in_this_method": false, "net_moment_μB_per_formula_unit": 0.0, "site_moments_μB": {"Eu": [6.71, -6.71]}, "with_spin_orbit": {"sizes_of_spin_moments_μB": {"Eu": 6.67}}, "without_it_on_the_same_k_points": {"sizes_of_spin_moments_μB": {"Eu": 6.72}}, "list_of_orders": [{"order": "the ground state's order (spins opposed in none of the Eu–Eu pairs at 4.25 Å, all at 7.35 Å and all at 9.50 Å)", "energy_meV_per_magnetic_atom": -3.9}, {"order": "parallel spins", "energy_meV_per_magnetic_atom": 0}, {"order": "spins opposed in all of the Eu–Eu pairs at 4.25 Å, half at 7.35 Å and half at 9.50 Å", "energy_meV_per_magnetic_atom": 0.9}, {"order": "spins opposed in none of the Eu–Eu pairs at 4.25 Å, none at 7.35 Å and all at 9.50 Å", "energy_meV_per_magnetic_atom": 2.8}]}, "structure": {"cell": {"a": 14.081, "b": 4.251, "c": 10.414, "beta": 119.55}, "sites": [["Eu", "2a", 0, 0, 0], ["Th", "4i", 0.2015, 0, 0.8003], ["Th", "4i", 0.4016, 0, 0.6019], ["As", "2c", 0, 0, 0.5], ["As", "4i", 0.2005, 0, 0.302], ["As", "4i", 0.3974, 0, 0.1009]], "relaxed_in": "r²SCAN+rVV10", "starting_structure": "a guess, made by putting other elements into another crystal's structure, and relaxing or resizing it with learned potentials"}, "ground_state": {"method": "r²SCAN+rVV10", "program": "dft", "energy_above_hull_meV_per_atom": 3}, "notes_on_the_results": {"notes": ["By their coarse meshes of k-points, the list's energies can be several meV off.", "The magnetic order is undecided, since the lowest states are too close to rank with confidence. One of them has a net moment of 6.8 μB per formula unit, and the values are for another. Spins are parallel out to 4.25 Å, and opposed in all of the Eu–Eu pairs at 7.35 Å and in none at 8.50 Å. The spins form alternating (100) layers, 6.1 Å apart.", "This is the lowest state found from five collinear starts. The list's distances and energies, per Eu, are from rougher runs with fewer k-points, on the structure relaxed from parallel spins. With the full k-points, and relaxed only where that promised a gain, this state lies 1.2 meV per Eu below parallel spins. Relaxing this order promised next to no gain, so its structure is the one to which the parallel start relaxed. The list leaves out further states, from +3.1 up.", "r²SCAN+rVV10 can choose the wrong magnetic order in a metal."]}}